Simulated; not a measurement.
{"series": "H at the Σ9 (114)[1-10] symmetric tilt boundary of bcc metals", "what_changes": "the host", "about": "These values are gathered from the members' own records, and the series may have further members that aren't given here. A pair of members is compared in the methods that have both. The methods disagree on it if two put it in opposite orders, each by more than any stated margin, and it's otherwise too close to tell if one is within that margin. Signs are counted likewise. A percentage is null where the mean size is within the margin. Agreement between methods doesn't show that they're right.", "quantities": [{"quantity": "segregation energy, in eV: the guest's lowest form at the boundary less its lowest in the bulk, so negative where it's bound", "methods_and_checks": ["r²SCAN relaxations, from a learned potential's search, with the other methods as single points on those structures, scaled to their own lattices. They're at 0 K, with one guest in a small periodic cell. In our tests on 14 cases in metals, twice the area moved the lowest segregation energy by 0.04 eV on average (6% of the mean size, and at most 0.20 eV), and the change in the work of separation by 0.05 eV on average (5% of the mean size, and at most 0.39 eV). Harder searches on other potentials found a form over 0.05 eV lower, in the bulk or at the boundary, in none of 40 random cases, and on the faces in 1 of 40. This sort missed its lab check, of segregation energies in metals. Differences between guests' enthalpies in one metal were off by 0.43 eV, or 139% of their measured size. The median of three of our higher-energy boundaries stood for a polycrystal. Ours is the lowest site's energy at 0 K, while a measurement is made hot, and averages over many sites."], "members": [{"member": "Mo", "r²SCAN": -0.89, "PBEsol": -0.96, "RPBE": -0.84}, {"member": "W", "r²SCAN": -1.07, "PBEsol": -1.12, "RPBE": -1.02}], "agreement": {"margin": 0.05, "all methods": {"on_each_member's_sign": {"agree": 2, "disagree": 0}, "on_each_pair's_order": {"agree": 1, "disagree": 0}}, "PBEsol against r²SCAN": {"on_each_member's_sign": {"agree": 2, "disagree": 0}, "on_each_pair's_order": {"agree": 1, "disagree": 0}, "mean_difference": -0.06, "mean_absolute_difference_as_percent_of_the_mean_size": 6.1, "mean_absolute_difference_in_changes_between_members_as_percent_of_their_mean_size": 11.1}, "RPBE against r²SCAN": {"on_each_member's_sign": {"agree": 2, "disagree": 0}, "on_each_pair's_order": {"agree": 1, "disagree": 0}, "mean_difference": 0.05, "mean_absolute_difference_as_percent_of_the_mean_size": 5.1, "mean_absolute_difference_in_changes_between_members_as_percent_of_their_mean_size": 0.0}}}, {"quantity": "change in the ideal work of separation, in eV for each guest, when the boundary is parted into two free faces, with the guest in its lowest form on or just under either face", "methods_and_checks": ["r²SCAN relaxations, from a learned potential's search, with the other methods as single points on those structures, scaled to their own lattices. They're at 0 K, with one guest in a small periodic cell. In our tests on 14 cases in metals, twice the area moved the lowest segregation energy by 0.04 eV on average (6% of the mean size, and at most 0.20 eV), and the change in the work of separation by 0.05 eV on average (5% of the mean size, and at most 0.39 eV). Harder searches on other potentials found a form over 0.05 eV lower, in the bulk or at the boundary, in none of 40 random cases, and on the faces in 1 of 40. This sort passed its lab check, of the sign of a guest's effect on cohesion in metals. Most of those measurements are loose, and the size of the change is unchecked."], "members": [{"member": "Mo", "r²SCAN": -0.58, "PBEsol": -0.39, "RPBE": -0.56}, {"member": "W", "r²SCAN": -0.91, "PBEsol": -0.71, "RPBE": -0.87}], "agreement": {"margin": 0.05, "all methods": {"on_each_member's_sign": {"agree": 2, "disagree": 0}, "on_each_pair's_order": {"agree": 1, "disagree": 0}}, "PBEsol against r²SCAN": {"on_each_member's_sign": {"agree": 2, "disagree": 0}, "on_each_pair's_order": {"agree": 1, "disagree": 0}, "mean_difference": 0.195, "mean_absolute_difference_as_percent_of_the_mean_size": 26.2, "mean_absolute_difference_in_changes_between_members_as_percent_of_their_mean_size": 3.0}, "RPBE against r²SCAN": {"on_each_member's_sign": {"agree": 2, "disagree": 0}, "on_each_pair's_order": {"agree": 1, "disagree": 0}, "mean_difference": 0.03, "mean_absolute_difference_as_percent_of_the_mean_size": 4.0, "mean_absolute_difference_in_changes_between_members_as_percent_of_their_mean_size": 6.1}}}]}